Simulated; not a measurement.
{"film": "amorphous In–Zn oxide (In:Zn = 1:5)", "defect": "one F in place of an O", "series": "F atoms in place of O in amorphous In–Zn oxide (In:Zn = 1:5), from site to site", "method": "Plane-wave PAW DFT in our DFT code, at the one k-point (¼, ¼, ¼) and at the film's own fixed lattice. r²SCAN found the structures, with the middle of a smooth cutoff at 330 eV in the searches and then at 540 eV. HSE06, DD-PBE0 and HISS are single points at those structures, at 510 eV. DD-PBE0 has 1/ε∞ = 0.253 of exact exchange, by the film's calculated ε∞, and HISS is a double range-separated hybrid. An even number of electrons was relaxed without spin, and then tested for a lower magnetic state in r²SCAN, but not in the hybrids. \"HSE06, relaxed\" is no single point, but has each structure converged again in HSE06. At each charge DFT relaxed starting structures about the site. Where a first round of those gave a form of the wanted sort, with an even number of electrons, a learned potential proposed more. The lowest form of that sort was taken, which needn't be the lowest in the cell. Where hops were searched, it then settled, step by step, into any lower minimum that it reaches with its charge kept, either over less than 0.2 eV or, if that minimum is no hop away, by a way no higher than its lowest hop. The film wasn't annealed about it. At +1 it's the ion F⁻ at the chosen O's site, or within 2.5 Å of it. At −1, r²SCAN searched for a form that traps two further electrons on metals, of which one lies within 4.2 Å of that site or of the ion. Where there is none, or the level (+1/−1) lies over the conduction edge, it's a shallow donor as far as this search shows, and any such trap is at most metastable. Its starts had the ion at or beside its site, so that form and level are for an ion that has had no time to diffuse away. Parting into a neutral vacancy and a distant ion is often lower, and is estimated apart, where both were calculated. That adds the vacancy's formation energy to that of the added ion that is its cell's lowest in r²SCAN, with no interaction or barrier. Charge 0 wasn't searched, since all three traps of one electron that we tested gave it to the band in a larger cell. A hop moves the defect by over 1.5 Å, or changes which anions are bonded to each other. It keeps its charge all the way, and in r²SCAN has a barrier back of at least 0.15 eV. Ways on which the charge leaves for a band weren't aimed at, and don't count. A move of under 2.5 Å counts only if the ion both loses a metal and gains one. Changing places with an O was hardly searched. A hop may only cross the void that it's in, and leaving that can take several times as much, so the lowest doesn't show how mobile it is. Its hops were aimed at places between the film's atoms. Most leave its own site vacant, though an O may move in. Those by way of a second vacancy, which may be far lower, weren't searched. A hop's barrier is r²SCAN's highest saddle over the start, with no zero-point energy or correction for images. Where it has several, those within 0.1 eV of that one were tested too, and some lower ones, as where its prefactor is large. Its rate adds the waiting time over any of them that lengthens the wait by a quarter or more in some method. An untested one may still be the slowest. A rate is along that one way, and counts no time in any minimum but the start. A hop's end may fall further. A single hop may be undone, so these aren't the activation energies of diffusion. Climbing-image nudged elastic bands (NEBs) ran towards the likeliest neighbouring minima. A saddle was sought at each hump, and any that converged was relaxed down both sides, until saddles, or NEBs with no hump, joined the two ends, or a few rounds had run. The lowest hops found are given, with each sort of end in turn. Rates are from harmonic transition-state theory with quantum modes and no thermal expansion, times Skodje and Truhlar's tunnelling factor for a parabolic barrier. A prefactor is one saddle's rate divided by exp(−barrier/kT), so it includes the zero-point energy, which the barrier leaves out. Every method's rate has r²SCAN's prefactor, in which any other mode within 15 cm⁻¹ of zero counts as 15. The modes are the whole cell's, at the lower cutoff. Structures and charges are r²SCAN's. A way that was still unjoined after a few rounds of NEBs was dropped, unless those put it under every joined hop, in which case more were run. In, Ga and Zn count as bonded to O, F or N within 2.65, 2.35 and 2.5 Å, and to Cl within 0.35 more. Two anions are bonded within 2.1 Å, or 2.3 with Cl. A metal's count of O leaves out an added O₂. Its bond to O is broken or made if it passes that length by 0.15 Å on both sides.", "film's_making": "The film is modelled by 6 cubic, periodic and stoichiometric cells of 150 atoms, with no surface and no hydrogen of their own. A learned potential cooled each from a melt, at 30 K/ps from 1,900 to 700 K, at no pressure. Most compositions were cooled more slowly, but those like this one then tend to crystallise. 2 more of this film's cells were dropped for beginning to crystallise. r²SCAN relaxed the cells to zero pressure, though a cube keeps a shear stress of about 1 GPa, and aged them: it put a vacancy (neutral, and +2) or a proton at each O, or a hydride beside each metal atom, relaxed, undid that and relaxed again, and kept any form that was over 0.04 eV lower with no O–O or metal–metal bond. A wider search can still find lower ones. A sputtered or ALD film isn't made so, and its structure may differ.", "known_errors": "At 14 sites of seven such defects in two compositions, r²SCAN's search was repeated with about twice the starts and paths. Two, of F and Cl in an O's place, found lower starts and hadn't ended. Of the others' 14 lowest barriers, eight stayed within 0.05 eV, and six fell, by 3 to 23%, so a lower hop is often missed. Converged again in cells four times as large, in r²SCAN at the lower cutoff, 13 barriers moved by 0.06 eV (root mean square; 4% of their mean), and one of them by about 20%. Another, which moves 26 atoms, didn't converge there. At the same structures, 94 r²SCAN barriers, none of them O₂'s, differed in VASP by 0.05 eV (root mean square; 4% of their mean), and the oxide ion's by 9%. Against the RPA at the same structures, 131 barriers of F, Cl, N₂ and the oxide ion differed by 8% in r²SCAN, 4% in HSE06, 5% in DD-PBE0 and 14% in HISS (root mean squares, over their mean of 1.3 eV). These defects' prefactors weren't tested, and nor was the harmonic approximation.", "lab_check": "We know of no measured barrier or rate that is surely this defect's, so these values are unchecked.", "cell": {"atoms": "In12 Zn60 O78", "side_Å": 12.29, "film's_density_g/cm³": 5.92}, "site": "cell 4, site 115 (Zn4), an O that was chosen at random, apart from its cell's others", "charges": [{"charge": "+1", "start": {"it_is": "a fluoride ion", "its_anions": [{"atom": "F", "its_metals_(and_how_many_O_each_has)": "Zn at 2.02 Å (3 O), Zn at 2.02 Å (3 O), Zn at 2.26 Å (4 O), Zn at 2.27 Å (3 O)", "Bader_charge_e": -0.8}]}, "search": "18 relaxations at neighbouring places, 19 NEBs and 20 saddles, some of which may be the same", "hops": [{"hop": "F moves to another place", "its_move_Å": 1.68, "its_metals": {"kept": "Zn2", "lost": "Zn2", "gained": "In"}, "from_its_site_at_the_start_and_the_end_Å": [0.3, 1.8], "an_O_ends_within_1_Å_of_where_it_was": false, "saddles_on_the_way": 1, "film's_change": {"furthest_move": "O by 2.21 Å", "move_over_0.5_Å": "2 O, 1 F and 3 Zn", "bonds_broken": "1 In–O and 2 Zn–O", "bonds_made": "2 In–O and 3 Zn–O"}, "saddle": {"its_unstable_mode_moves_most": "O", "its_anions": [{"atom": "F", "its_metals_(and_how_many_O_each_has)": "Zn at 1.97 Å (4 O), Zn at 2.07 Å (3 O), In at 2.34 Å (5 O)", "Bader_charge_e": -0.79}], "moving_O's_metals": "Zn at 1.82 Å (3 O), Zn at 1.87 Å (4 O), Zn at 1.92 Å (4 O)", "atoms_within_3.5_Å_of_the_moving_O_xyz": "O 0.00 0.00 0.00; Zn -1.12 0.70 1.25; Zn 1.74 0.58 -0.38; Zn 0.24 -1.86 -0.44; F -2.00 -1.16 1.07; O 2.15 -1.35 -0.86; Zn 1.27 -0.90 2.44; O 2.58 0.05 1.52; O -0.15 2.22 2.18; O -1.17 -2.57 -1.67; O 2.13 1.86 -1.76", "imaginary_wavenumber_cm⁻¹": 94}, "end": {"it_is": "a fluoride ion", "its_anions": [{"atom": "F", "its_metals_(and_how_many_O_each_has)": "Zn at 2.04 Å (3 O), Zn at 2.07 Å (4 O), In at 2.26 Å (5 O)", "Bader_charge_e": -0.8}]}, "end_over_the_start_eV": {"r²SCAN": 1.02, "HSE06": 1.09, "DD-PBE0": 1.08, "HISS": 1.08, "HSE06, relaxed": 1.08}, "barrier_eV": {"r²SCAN": 1.26, "HSE06": 1.35, "DD-PBE0": 1.34, "HISS": 1.35, "HSE06, relaxed": 1.34}, "barrier's_range_across_methods": {"eV": 0.09, "percent_of_their_mean": 7}, "zero-point_change_eV": 0.0, "rates": {"100 °C": {"prefactor_THz": 12.0, "log10_of_the_rate_per_second": {"r²SCAN": -3.9, "HSE06": -5.1, "DD-PBE0": -5.0, "HISS": -5.2, "HSE06, relaxed": -5.0}, "range_in_decades": 1.3}, "250 °C": {"prefactor_THz": 13.0, "log10_of_the_rate_per_second": {"r²SCAN": 1.0, "HSE06": 0.1, "DD-PBE0": 0.2, "HISS": 0.1, "HSE06, relaxed": 0.2}, "range_in_decades": 0.9}, "400 °C": {"prefactor_THz": 14.0, "log10_of_the_rate_per_second": {"r²SCAN": 3.7, "HSE06": 3.1, "DD-PBE0": 3.1, "HISS": 3.0, "HSE06, relaxed": 3.1}, "range_in_decades": 0.7}}}], "barriers_of_the_other_hops_that_were_found,_in_r²SCAN_at_the_lower_cutoff_eV": [1.93, 2.38], "notes": ["r²SCAN's search also met a minimum 0.13 eV under the start, with the defect 3.2 Å away and 3 of the atoms moved by over 0.5 Å."]}], "note_on_the_runs": "A run of rough relaxations has up to four, with the time of all and the steps of the longest.", "run_times": ["rough r²SCAN relaxations of a search, in our DFT code, 5 runs (150 atoms): 305 to 575 s each on 4 vCPUs (AMD EPYC).", "rough r²SCAN bands, with their saddles and descents, in our DFT code, 19 runs (150 atoms): 115 to 3,004 s each on 4 vCPUs (AMD EPYC, AMD EPYC 9755, Intel Xeon).", "r²SCAN saddle search and single point, in our DFT code (150 atoms): 222 s on 8 vCPUs (AMD EPYC 9755).", "single points in HSE06, DD-PBE0, HISS, with the search for lower states, in our DFT code, 2 runs (150 atoms): 35 to 39 s each on one H100.", "HSE06 saddle search and single point, in our DFT code (150 atoms): 27 s on one H100.", "r²SCAN relaxation and single point, in our DFT code (150 atoms): 228 s on 8 vCPUs (Intel Xeon 6975P-C).", "HSE06 relaxation and single point, in our DFT code (150 atoms): 28 s on one H100.", "the whole cell's rough r²SCAN force constants, by finite differences, in our DFT code, 2 runs (150 atoms): 146 to 161 s each on one H100."]}